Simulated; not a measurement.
{"formula": "BaIn2As2", "space_group": "P2_1/m", "property": "Bader charges", "method": {"name": "r²SCAN+rVV10, with Bader's analysis of the density", "program": "our DFT code", "known_error": "In our tests on over 100 crystals, our DFT code's and VASP's mean charges of an element differed by 0.01 e in the median, and by about 0.3 e at most, in perchlorates, where our DFT code's match a calculation with all the electrons."}, "notes": ["Sites are numbered by element in the order of the structure's list, and are given only where an element's atoms differ by 0.05 e or more.", "A Bader charge is not an oxidation state: in a salt it's usually smaller, and in an alloy it also counts how the atoms share the space.", "Our own script averages the atoms' charges, and gives any maximum of the density on a bond between two like atoms of a non-metal or metalloid to those atoms."], "caution": "The crystal's structure or ground state is in some doubt; see the notes after the results.", "values": {"mean_charges_e": {"Ba": 1.35, "In": 0.5, "As": -1.18}, "charges_of_unlike_sites_e": {"In1": 0.42, "In2": 0.52, "In3": 0.53, "In4": 0.55, "As1": -1.2, "As2": -1.19, "As3": -1.2, "As4": -1.14}, "mean_basin_volumes_Å3": {"Ba": 28.3, "In": 25.5, "As": 33.3}}, "structure": {"cell": {"a": 10.168, "b": 4.316, "c": 13.358, "beta": 95.18}, "sites": [["Ba", "2e", 0.0525, 0.25, 0.3419], ["Ba", "2e", 0.6525, 0.25, 0.9075], ["In", "2e", 0.0484, 0.25, 0.9027], ["In", "2e", 0.2628, 0.25, 0.7818], ["In", "2e", 0.4596, 0.25, 0.3364], ["In", "2e", 0.6868, 0.25, 0.467], ["As", "2e", 0.1156, 0.25, 0.104], ["As", "2e", 0.1707, 0.25, 0.5857], ["As", "2e", 0.5854, 0.25, 0.1609], ["As", "2e", 0.7018, 0.25, 0.6679]], "relaxed_in": "r²SCAN+rVV10", "starting_structure": "a guess, made by putting other elements into another crystal's structure, and relaxing or resizing it with learned potentials"}, "ground_state": {"method": "r²SCAN+rVV10", "program": "our DFT code", "energy_above_hull_meV_per_atom": 0, "magnetic_order": "none"}, "notes_on_the_results": {"notes": ["The remaining notes are on the crystal's structure and ground state.", "In r²SCAN+rVV10, a gap as narrow as this crystal's is often half the real one, or less."]}, "run_times": {"this_property": ["Our DFT code, r²SCAN+rVV10 single point with Bader charges (20 atoms, 72 k-points): 36 s on 16 vCPUs (AMD EPYC)."]}}